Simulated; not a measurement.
{"formula": "Ta2TeSe8", "space_group": "I422", "property": "orbital make-up of the electronic states", "method": {"name": "r²SCAN+rVV10, with Löwdin's projections of the states", "program": "our DFT code", "known_error": "In our tests on 61 crystals, our DFT code and VASP agreed within 0.05 eV on a centre and 1 point on a share nine times in ten, but another choice of orbitals often changes a share by 10 to 60% of itself, and typically moves a centre by 0.1 eV, or by 0.3 for an early metal's d and 0.7 for a metal's p."}, "notes": ["Our DFT code projects the states on free atoms' orbitals, made orthogonal by Löwdin's method, and our own script averages over energy, so counts and shares are approximate.", "A shell's centre is the mean energy of the middle 80% of its filled states, over all its element's atoms, and its marks are the means around their 10% and 90% points. Its count includes its share of the bonds, so a formally empty shell has one too.", "Energies are from the Fermi level, and states are counted down to −17 eV. A shell may have gaps between its marks, so its centre is a mean and needn't be a level. Weight in a distant band can pull a mark far out, and the centre too.", "Densities of states are of both spins, and are converged to about 5%, except beside narrow peaks and in dips. Those at the Fermi level are averaged over about 0.1 eV, so beside a steep edge they take in its tail.", "The rest of the states lies in shells that aren't named, such as most elements' outer s, or in no orbital, as between the atoms. Most metals' empty p shells aren't projected on, so their neighbours' counts and shares take in part of that weight.", "These states are calculated without spin–orbit coupling, which would split Se 4p, Ta 5d and Te 5p."], "caution": "The crystal's structure or ground state is in some doubt; see the notes after the results.", "values": {"filled_shells": {"Ta 5d": {"electrons_per_atom": 3.9, "centre_eV": null, "lower_mark_eV": null, "upper_mark_eV": -1.2}, "Te 5s": {"electrons_per_atom": 1.9, "centre_eV": -11.07, "lower_mark_eV": -13.1, "upper_mark_eV": -7.9}, "Te 5p": {"electrons_per_atom": 4.1, "centre_eV": -2.55, "lower_mark_eV": -6.3, "upper_mark_eV": -0.6}, "Se 4p": {"electrons_per_atom": 4.2, "centre_eV": -3.64, "lower_mark_eV": -6.4, "upper_mark_eV": -1.4}}, "states_at_the_fermi_level_per_eV_per_atom": 0.085, "mean_states_per_eV_per_atom_in_ranges_from_the_fermi_level": {"−1.5 to 0 eV": 0.37, "−0.3 to 0 eV": 0.14, "0 to 0.3 eV": 0.095, "0 to 1.5 eV": 0.29}, "shares_at_the_fermi_level_percent": {"Ta 5d": 47, "Se 4p": 45, "Te 5p": 5, "the rest": 3}, "states_at_the_fermi_level_per_eV_per_atom_of_its_element": {"Ta 5d": 0.22, "Te 5s": 0.001, "Te 5p": 0.051, "Se 4p": 0.052}}, "structure": {"cell": {"a": 9.497, "c": 12.76}, "sites": [["Ta", "4c", 0, 0.5, 0], ["Ta", "4d", 0, 0.5, 0.25], ["Te", "4e", 0, 0, 0.1067], ["Se", "16k", 0.0475, 0.2834, 0.369], ["Se", "16k", 0.1204, 0.3096, 0.8811]], "relaxed_in": "r²SCAN+rVV10", "starting_structure": "a guess, made by putting other elements into another crystal's structure, and relaxing or resizing it with learned potentials"}, "ground_state": {"method": "r²SCAN+rVV10", "program": "our DFT code", "energy_above_hull_meV_per_atom": 16, "magnetic_order": "none"}, "notes_on_the_results": {"notes": ["Part of Ta 5d lies far down, among the s bands, which pull its lower mark down to −10.2 eV, and can pull its centre too, which comes out at −3.59 eV, so neither is given as a value.", "Within 1.5 eV of the Fermi level the density of states, per eV and atom and averaged over about 0.1 eV, is highest (0.67) at −1.35 eV. Within 1.5 eV of the Fermi level it is lowest (0.064) at +0.05 eV.", "The remaining notes are on the crystal's structure and ground state.", "The ground state's bands, in r²SCAN+rVV10, touch or overlap only slightly, and that functional can close a real gap."]}, "run_times": {"this_property": ["Our DFT code, r²SCAN+rVV10 single point with density of states (22 atoms, 6×6×6 k-mesh, 10×10×10 k-mesh for the density of states): 6.5 min on 16 vCPUs (AMD EPYC)."]}}